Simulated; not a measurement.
{"material": "P6₃/mmc Ru(0001) on I-42d CdSnP₂(110)", "family": "metals on semiconductors and insulators", "design": {"substrate": "CdSnP2", "film": "Ru", "fit": 1}, "method": "One abrupt interface between two stoichiometric slabs in vacuum, at 0 K, with the film strained to the substrate. Indices are on the axes of each space group's standard setting. Each crystal was relaxed beforehand in r²SCAN+rVV10 in VASP. The learned potential PET-MAD ranked its faces and endings, and with D3 chose the arrangement, and but for magnetic metals and some other magnets set the film's thinning and inner displacements and each slab's far face, which DFT holds as they are. r²SCAN+rVV10 in our DFT code (PAW, 480 eV, dipole correction) relaxed up to 6 Å on each side of the interface, and the same atoms of each slab alone, for up to three pairs of endings. The values are those of the pair with the highest work of separation less the cost of its two cuts, which is the potential's less what the bare slabs gain in DFT. Band edges are those of the unstrained bulk crystals in HSE06, plus any spin–orbit shift from r²SCAN in VASP, lined up by the atoms' potentials in each slab's middle, and followed to the interface along any field there.", "check_against_measurements": {"summary": "The barriers were compared with published measurements on 249 pairs, whatever face was measured and with a pair's two barriers related by its measured gap, and were 0.45 eV off for electrons and 0.53 for holes (root mean square), with the largest misses on wide gaps. Their differences between two substrates under one metal beat predicting none, though for electrons only narrowly without the gaps of over 5 eV, but those between two metals on one substrate didn't: they were 0.44 eV off against 0.38, though 70% of those measured at 0.2 eV or more had the right sign. The works were compared with those of 62 pairs, mostly from liquid drops on ceramics or glass and then raised by 28% (the median by which the solid metals' calculated surface energies exceed their liquids' measured surface tensions), and were 0.76 J/m² too high on average, most of all on nitrides, SiC and diamond, and their differences were worse than predicting none (1.04 against 0.54 J/m²). The dipole is unchecked. Where two metals' barriers were calculated to differ by 0.65 eV or more, the measured difference was typically a third of that, so a ranking of metals is the calculation's, and may not hold in real contacts. The 25 electron barriers that were calculated at 0.6 eV or less, with 1.5 eV or more for holes, were 0.5 eV too low on average. About a fifth of the library was added after this comparison: most of its magnets, ordered alloys and semimetals, every crystal of over 24 atoms, and those with Pr, Nd or a noble gas. Eleven electron barriers with those metals, seven of them Cr's, were then 0.77 eV off, or 0.43 without Cr on BN, which was 2.2 eV too low. Three more were stopped unfinished.", "properties": {"electron barrier": {"bar": "missed, with an error in a change of substrate of 0.63 eV, against a bar of 0.40 and 1.31 for predicting no change", "least_change_taken_as_resolved": "0.65 eV"}, "hole barrier": {"bar": "missed, with an error in a change of substrate of 0.80 eV, against a bar of 0.40 and 1.71 for predicting no change", "least_change_taken_as_resolved": "0.8 eV"}}, "failed": {"a barrier's change between two metals on one substrate": "an error of 0.44 eV, against a bar of 0.40 and 0.38 for predicting no change", "work of separation": "an error in a change of 1.04 J/m², against a bar of 0.45 and 0.54 for predicting no change"}}, "known_limit": "Against measurements of liquid metals on crystals with a gap, this method's works of separation did worse than predicting no change. They are those of ideal, clean faces, and can be many times the measured ones, above all on diamond, SiC and nitrides. Our DFT code often warns that a k-mesh, which is shifted off Γ, lacks the crystal's symmetry. For 107 bulk crystals with that warning, the HSE06 gaps were within 0.1 eV of VASP's. Its effect on the slabs is untested.", "warnings": ["Nothing tests how far the two crystals would react in time, or whether this interface could be grown. Other faces, endings or oxygen contents can give very different values."], "caution": "Some of these results are doubtful; see the notes after them.", "substrate": {"formula": "CdSnP2", "space_group": "I-42d", "lattice_lengths_A": [5.911, 5.911, 11.564], "face": "(110)", "cells_in_the_ending": 1, "outer_planes_before_relaxing": "CdSnP₂, CdSnP₂ at 2.1 Å", "on_the_relaxed_bare_face": "each element's outermost atom lies at a depth of 0.0 Å for P, 0.8 Å for Cd and 0.8 Å for Sn", "hse06_gap_eV": 1.2, "r2scan_rvv10_gap_without_spin_orbit_coupling_eV": 0.82, "spin_orbit_coupling_included": true, "bare_ionisation_energy_eV": 5.59, "bare_electron_affinity_eV": 4.39}, "film": {"formula": "Ru", "space_group": "P6_3/mmc", "lattice_lengths_A": [2.699, 2.699, 4.267], "face": "(0001)", "cells_in_the_ending": 1, "outer_planes_before_relaxing": "Ru, Ru at 2.1 Å", "note": "The lattice lengths are the unstrained crystal's, and the bare levels the strained film's.", "bare_work_function_eV": 5.1}, "fit": "15 cells of Ru(0001) on 2 of CdSnP₂(110), with [4-510] along [1-11], in 96.7 Å² and 178 atoms; the film is strained by +2.3% and −0.2% in the plane and −0.4% along its normal", "values": {"electron_barrier_eV": 0.19, "hole_barrier_eV": 1.01, "work_of_separation_J_per_m2": 2.91, "shortest_distance_across_A": 2.26, "interface_dipole_eV": 0.53}, "standard_errors": {"electron_barrier_eV": 0.2, "hole_barrier_eV": 0.2, "interface_dipole_eV": 0.2}, "definitions": {"electron_barrier_eV": "The substrate's conduction edge less the Fermi level.", "hole_barrier_eV": "The Fermi level less the substrate's valence edge.", "work_of_separation_J_per_m2": "The energy to part the interface into two relaxed slabs, with the film still strained.", "shortest_distance_across_A": "The shortest distance between an atom of the substrate and one of the film.", "interface_dipole_eV": "How far joining raises the film's levels against the substrate's, from where a common vacuum level puts them.", "standard_errors": "Rough allowances for tied endings, a field in a slab, charge in r²SCAN's bands or a semimetal's gap on the k-mesh. They aren't statistical, and leave out the method's own error."}, "search": ["the learned potential PET-MAD, with D3's dispersion, relaxed 32 placings, and has a work of separation of 2.87 J/m² for this one", "CdSnP₂ ends, before relaxing and in one cell of its face, in CdSnP₂, CdSnP₂ at 2.1 Å", "Ru ends, before relaxing and in one cell of its face, in Ru, Ru at 2.1 Å"], "other_endings": [], "bonding": "shortest distance across 2.26 Å (Ru–P, the film's atom first); contacts within 1.17 times their covalent radii and 0.7 Å of both atoms' shortest: Ru–P 12.4 per nm² at 2.26–2.53 Å, Ru–Sn 6.2 per nm² at 2.57–2.79 Å, Ru–Cd 6.2 per nm² at 2.70–2.91 Å", "structure": {"cell_A": [[7.135, 0.0, 0.0], [2.662, 13.55, 0.0], [0.0, 0.0, 48.0]], "symbols": "P Cd Sn P P Cd Sn P P Cd Sn P P Cd Sn P P Cd Sn P P Cd Sn P P Cd Sn P P Cd Sn P P Cd Sn P P Cd Sn P P Cd Sn P P Cd Sn P P Cd Sn P P Cd Sn P P Cd Sn P P Cd Sn P P Cd Sn P P Cd Sn P P Cd Sn P P Cd Sn P P Cd Sn P P Cd Sn P Ru Ru Ru Ru Ru Ru Ru Ru Ru Ru Ru Ru Ru Ru Ru Ru Ru Ru Ru Ru Ru Ru Ru Ru Ru Ru Ru Ru Ru Ru Ru Ru Ru Ru Ru Ru Ru Ru Ru Ru Ru Ru Ru Ru Ru Ru Ru Ru Ru Ru Ru Ru Ru Ru Ru Ru Ru Ru Ru Ru Ru Ru Ru Ru Ru Ru Ru Ru Ru Ru Ru Ru Ru Ru Ru Ru Ru Ru Ru Ru Ru Ru Ru Ru Ru Ru Ru Ru Ru Ru", "substrate_atoms": 88, "positions_from_the_learned_potential_A": [[2.39, 6.08, 7.07], [2.16, 3.69, 7.85], [6.72, 0.17, 7.87], [7.0, 2.6, 7.35], [6.08, 5.94, 9.5], [6.28, 13.53, 9.38], [5.98, 3.43, 9.5], [3.62, 2.55, 9.58], [7.17, 2.58, 11.58], [7.12, 0.01, 11.64], [2.43, 3.39, 11.63], [2.46, 5.91, 11.61], [3.6, 2.51, 13.67], [6.02, 3.39, 13.7], [3.57, -0.0, 13.7], [6.09, 5.95, 13.73], [2.52, 5.95, 15.76], [2.45, 3.39, 15.79], [0.0, 0.0, 15.79], [7.17, 2.51, 15.82], [6.05, 5.9, 17.85], [1.33, 6.78, 17.88], [6.02, 3.39, 17.88], [3.64, 2.57, 17.91], [7.21, 2.57, 19.94], [0.0, 0.0, 19.97], [2.45, 3.39, 19.97], [2.48, 5.9, 20.0], [3.6, 2.51, 22.03], [6.02, 3.39, 22.06], [3.57, -0.0, 22.06], [6.09, 5.95, 22.09], [2.46, 6.0, 24.19], [2.51, 3.44, 24.12], [0.05, 0.04, 24.13], [7.26, 2.56, 24.18], [5.86, 5.94, 26.24], [8.3, 6.79, 26.3], [6.24, 3.39, 26.33], [3.88, 2.5, 26.07], [7.68, 2.77, 28.59], [2.91, 13.54, 28.15], [3.35, 3.36, 28.31], [1.24, 5.8, 28.71], [7.29, 12.85, 7.07], [7.06, 10.46, 7.85], [4.49, 6.94, 7.87], [4.76, 9.37, 7.35], [3.84, 12.72, 9.5], [1.39, 6.76, 9.38], [3.74, 10.2, 9.5], [8.52, 9.33, 9.58], [4.94, 9.36, 11.58], [4.88, 6.79, 11.64], [7.32, 10.16, 11.63], [7.36, 12.69, 11.61], [8.5, 9.29, 13.67], [3.78, 10.16, 13.7], [1.33, 6.78, 13.7], [3.85, 12.73, 13.73], [7.42, 12.73, 15.76], [7.35, 10.16, 15.79], [4.9, 6.78, 15.79], [4.93, 9.29, 15.82], [3.81, 12.68, 17.85], [6.23, 13.55, 17.88], [3.78, 10.16, 17.88], [8.54, 9.34, 17.91], [4.97, 9.34, 19.94], [4.9, 6.78, 19.97], [7.35, 10.16, 19.97], [7.38, 12.68, 20.0], [8.5, 9.29, 22.03], [3.78, 10.16, 22.06], [1.33, 6.78, 22.06], [3.85, 12.73, 22.09], [7.47, 12.74, 24.13], [7.25, 10.19, 24.05], [4.85, 6.79, 24.11], [4.86, 9.31, 24.24], [3.96, 12.65, 26.12], [6.42, 13.51, 26.34], [3.66, 10.12, 26.32], [8.39, 9.35, 26.17], [4.28, 9.29, 28.72], [4.22, 6.52, 28.06], [7.23, 9.93, 28.29], [7.38, 12.92, 28.7], [7.43, 12.79, 40.93], [4.29, 0.74, 38.88], [7.44, 12.78, 36.74], [4.29, 0.73, 34.64], [7.43, 12.79, 32.49], [4.24, 0.8, 30.42], [5.31, 1.95, 40.93], [4.82, 3.45, 38.88], [5.31, 1.94, 36.74], [4.82, 3.45, 34.64], [5.3, 1.94, 32.53], [4.85, 3.44, 30.48], [0.19, 0.14, 40.93], [6.85, 1.64, 38.88], [0.2, 0.14, 36.74], [6.85, 1.64, 34.64], [0.18, 0.12, 32.51], [6.82, 1.64, 30.41], [5.84, 4.66, 40.93], [5.35, 6.16, 38.88], [5.84, 4.65, 36.74], [5.35, 6.15, 34.64], [5.87, 4.64, 32.53], [5.41, 6.13, 30.52], [0.73, 2.85, 40.93], [7.38, 4.35, 38.88], [0.73, 2.85, 36.74], [7.39, 4.36, 34.63], [0.71, 2.86, 32.51], [7.32, 4.37, 30.26], [2.75, 1.04, 40.93], [2.27, 2.54, 38.88], [2.76, 1.04, 36.74], [2.26, 2.55, 34.63], [2.74, 1.03, 32.55], [2.23, 2.46, 30.45], [6.37, 7.37, 40.93], [5.89, 8.87, 38.88], [6.38, 7.36, 36.74], [5.89, 8.88, 34.63], [6.37, 7.38, 32.53], [5.92, 8.84, 30.35], [1.26, 5.56, 40.93], [7.91, 7.06, 38.88], [1.26, 5.56, 36.74], [7.92, 7.05, 34.63], [1.28, 5.56, 32.46], [7.9, 7.16, 30.44], [3.28, 3.75, 40.93], [2.8, 5.25, 38.88], [3.29, 3.75, 36.74], [2.8, 5.26, 34.62], [3.27, 3.76, 32.48], [2.89, 5.28, 30.24], [6.9, 10.08, 40.93], [6.42, 11.58, 38.88], [6.91, 10.07, 36.74], [6.43, 11.57, 34.64], [6.9, 10.07, 32.49], [6.4, 11.6, 30.34], [1.79, 8.27, 40.93], [8.44, 9.77, 38.88], [1.8, 8.27, 36.74], [8.44, 9.77, 34.64], [1.82, 8.24, 32.55], [8.52, 9.75, 30.53], [3.81, 6.46, 40.93], [3.33, 7.96, 38.88], [3.82, 6.46, 36.74], [3.35, 7.96, 34.64], [3.82, 6.44, 32.48], [3.32, 7.97, 30.38], [2.32, 10.98, 40.93], [8.97, 12.48, 38.88], [2.33, 10.98, 36.74], [8.97, 12.49, 34.64], [2.34, 11.0, 32.55], [8.98, 12.46, 30.41], [4.35, 9.17, 40.93], [3.86, 10.67, 38.88], [4.35, 9.17, 36.74], [3.87, 10.67, 34.64], [4.35, 9.18, 32.49], [3.83, 10.75, 30.43], [4.88, 11.88, 40.93], [4.4, 13.38, 38.88], [4.88, 11.88, 36.74], [4.39, 13.37, 34.65], [4.9, 11.86, 32.52], [4.41, 13.36, 30.51]], "relaxed_positions_A": [[2.39, 6.08, 7.07], [2.16, 3.69, 7.85], [6.72, 0.17, 7.87], [7.0, 2.6, 7.35], [6.08, 5.94, 9.5], [6.28, 13.53, 9.38], [5.98, 3.43, 9.5], [3.62, 2.55, 9.58], [7.17, 2.58, 11.58], [7.12, 0.01, 11.64], [2.43, 3.39, 11.63], [2.46, 5.91, 11.61], [3.6, 2.51, 13.67], [6.02, 3.39, 13.7], [3.57, 0.0, 13.7], [6.09, 5.95, 13.73], [2.52, 5.95, 15.76], [2.45, 3.39, 15.79], [0.0, 0.0, 15.79], [7.17, 2.51, 15.82], [6.05, 5.9, 17.85], [1.33, 6.78, 17.88], [6.02, 3.39, 17.88], [3.64, 2.57, 17.91], [7.21, 2.57, 19.94], [0.0, 0.0, 19.97], [2.45, 3.39, 19.97], [2.48, 5.9, 20.0], [3.6, 2.51, 22.03], [6.02, 3.39, 22.06], [3.57, 0.0, 22.06], [6.09, 5.95, 22.09], [2.44, 5.99, 24.18], [2.52, 3.43, 24.13], [0.05, 0.04, 24.14], [7.26, 2.56, 24.17], [5.85, 5.95, 26.23], [8.29, 6.81, 26.3], [6.25, 3.39, 26.35], [3.88, 2.51, 26.09], [7.63, 2.78, 28.65], [2.92, 13.44, 28.17], [3.35, 3.4, 28.32], [1.22, 5.78, 28.73], [7.29, 12.85, 7.07], [7.06, 10.46, 7.85], [4.49, 6.94, 7.87], [4.76, 9.37, 7.35], [3.84, 12.72, 9.5], [1.39, 6.76, 9.38], [3.74, 10.2, 9.5], [8.52, 9.33, 9.58], [4.94, 9.36, 11.58], [4.88, 6.79, 11.64], [7.32, 10.16, 11.63], [7.36, 12.69, 11.61], [8.5, 9.29, 13.67], [3.78, 10.16, 13.7], [1.33, 6.78, 13.7], [3.85, 12.73, 13.73], [7.42, 12.73, 15.76], [7.35, 10.16, 15.79], [4.9, 6.78, 15.79], [4.93, 9.29, 15.82], [3.81, 12.68, 17.85], [6.23, 13.55, 17.88], [3.78, 10.16, 17.88], [8.54, 9.34, 17.91], [4.97, 9.34, 19.94], [4.9, 6.78, 19.97], [7.35, 10.16, 19.97], [7.38, 12.68, 20.0], [8.5, 9.29, 22.03], [3.78, 10.16, 22.06], [1.33, 6.78, 22.06], [3.85, 12.73, 22.09], [7.47, 12.73, 24.11], [7.26, 10.18, 24.07], [4.83, 6.79, 24.11], [4.86, 9.3, 24.23], [3.98, 12.65, 26.1], [6.45, 13.51, 26.33], [3.69, 10.12, 26.34], [8.41, 9.37, 26.19], [4.23, 9.31, 28.75], [4.23, 6.54, 28.09], [7.23, 9.96, 28.31], [7.35, 12.9, 28.69], [7.42, 12.79, 40.94], [4.28, 0.75, 38.9], [7.43, 12.79, 36.76], [4.28, 0.75, 34.62], [7.42, 12.79, 32.53], [4.24, 0.75, 30.47], [5.29, 1.95, 40.94], [4.81, 3.46, 38.9], [5.3, 1.95, 36.76], [4.8, 3.45, 34.62], [5.29, 1.95, 32.52], [4.83, 3.44, 30.49], [0.18, 0.15, 40.94], [6.83, 1.65, 38.9], [0.19, 0.14, 36.76], [6.84, 1.65, 34.63], [0.19, 0.13, 32.53], [6.81, 1.62, 30.45], [5.82, 4.66, 40.94], [5.34, 6.17, 38.9], [5.83, 4.66, 36.76], [5.34, 6.16, 34.65], [5.85, 4.66, 32.54], [5.39, 6.13, 30.52], [0.71, 2.86, 40.94], [7.36, 4.36, 38.9], [0.72, 2.85, 36.76], [7.37, 4.36, 34.63], [0.7, 2.87, 32.52], [7.31, 4.37, 30.31], [2.74, 1.05, 40.94], [2.25, 2.55, 38.9], [2.74, 1.05, 36.76], [2.25, 2.56, 34.63], [2.72, 1.04, 32.55], [2.23, 2.47, 30.46], [6.36, 7.37, 40.94], [5.87, 8.88, 38.9], [6.36, 7.37, 36.76], [5.88, 8.88, 34.61], [6.35, 7.37, 32.52], [5.9, 8.85, 30.37], [1.25, 5.57, 40.94], [7.9, 7.07, 38.9], [1.25, 5.56, 36.76], [7.9, 7.06, 34.62], [1.27, 5.56, 32.5], [7.9, 7.13, 30.48], [3.27, 3.76, 40.94], [2.78, 5.26, 38.9], [3.27, 3.76, 36.76], [2.79, 5.26, 34.61], [3.26, 3.76, 32.48], [2.87, 5.28, 30.3], [6.89, 10.08, 40.94], [6.41, 11.59, 38.9], [6.89, 10.08, 36.76], [6.41, 11.57, 34.63], [6.9, 10.07, 32.51], [6.39, 11.6, 30.41], [1.78, 8.28, 40.94], [8.43, 9.78, 38.9], [1.78, 8.27, 36.76], [8.43, 9.77, 34.64], [1.81, 8.26, 32.55], [8.48, 9.75, 30.54], [3.8, 6.47, 40.94], [3.32, 7.97, 38.9], [3.81, 6.47, 36.76], [3.33, 7.96, 34.63], [3.82, 6.45, 32.5], [3.31, 7.96, 30.41], [2.31, 10.99, 40.94], [8.96, 12.49, 38.9], [2.32, 10.98, 36.76], [8.96, 12.49, 34.63], [2.31, 10.99, 32.55], [8.97, 12.48, 30.45], [4.33, 9.18, 40.94], [3.85, 10.68, 38.9], [4.34, 9.18, 36.76], [3.85, 10.68, 34.63], [4.34, 9.19, 32.52], [3.83, 10.75, 30.47], [4.87, 11.89, 40.94], [4.38, 13.39, 38.9], [4.87, 11.89, 36.76], [4.38, 13.38, 34.65], [4.89, 11.89, 32.53], [4.39, 13.36, 30.52]], "largest_force_eV_per_A": 0.026}, "notes_on_the_results": {"warnings": ["The Fermi level has reached r²SCAN's own conduction band, whose carriers hold it back, so the barriers are less sure. The edges are read just behind the relaxed atoms.", "The joined cell has rearranged, moving an atom of P in CdSnP₂ by 1.3 Å, and another search could end elsewhere."]}, "run_times": ["structure search with the learned potential PET-MAD and D3 (178 atoms): 468 s on 16 vCPUs (AMD EPYC).", "r²SCAN+rVV10 potentials and edges of a bulk crystal in our DFT code (8 atoms): 12 s on 16 vCPUs (AMD EPYC).", "HSE06 band edges of a bulk crystal in our DFT code (8 atoms): 9 s on 16 vCPUs (AMD EPYC).", "r²SCAN+rVV10 relaxation of a slab in our DFT code, 3 runs (88 to 178 atoms): 40 to 578 s each on 16 vCPUs (AMD EPYC).", "r²SCAN+rVV10 single point of a slab in our DFT code (178 atoms): 301 s on 60 vCPUs (Intel Xeon).", "r²SCAN+rVV10 single point of a slab in our DFT code, 2 runs (88 to 90 atoms): 31 to 176 s each on 16 vCPUs (AMD EPYC, Intel Xeon)."]}